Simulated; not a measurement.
{"material": "Ia-3 Lu₂O₃(100) on P-1 HfZrO₄(001) [baddeleyite (001)]", "family": "junctions of semiconductors and insulators", "design": {"substrate": "HfZrO4", "film": "Lu2O3", "fit": 1}, "method": "One abrupt interface between two stoichiometric slabs in vacuum, at 0 K, with the film strained to the substrate. Indices are on the axes of each space group's standard setting. Each crystal was relaxed beforehand in r²SCAN+rVV10 in VASP. The learned potential PET-MAD ranked its faces and endings, and with D3 chose the arrangement, and but for magnetic metals and some other magnets set the film's thinning and inner displacements and each slab's far face, which DFT holds as they are. r²SCAN+rVV10 in our DFT code (PAW, 480 eV, dipole correction) relaxed up to 6 Å on each side of the interface, and the same atoms of each slab alone, for up to three pairs of endings. The values are those of the pair with the highest work of separation less the cost of its two cuts, which is the potential's less what the bare slabs gain in DFT. Band edges are those of the unstrained bulk crystals in HSE06, plus any spin–orbit shift from r²SCAN in VASP, lined up by the atoms' potentials in each slab's middle, and followed to the interface along any field there.", "check_against_measurements": {"summary": "The valence offsets were compared with published measurements on 103 pairs, whatever face was measured, and the conduction offsets on 40, many of them derived from measured gaps. They were 0.91 and 0.93 eV off (root mean square). Half of the valence offsets were within 0.38 eV, but 19 missed by over 1 eV, and the worst by 3.9 eV. Sorted afterwards, those with a face that is said to be made neutral by a partly filled plane, or with a warning of a field, did no better than predicting no change, and those with a gap of over 6 eV were about 1.2 eV off. The work and the dipole are unchecked. About a fifth of the library was added after this comparison: most of its magnets, ordered alloys and semimetals, every crystal of over 24 atoms, and those with Pr, Nd or a noble gas.", "properties": {"valence offset": {"bar": "missed, with a mean error in a change of 0.92 eV, against a bar of 0.35 and 1.76 for predicting no change", "least_change_taken_as_resolved": "0.95 eV"}, "conduction offset": {"bar": "missed, with a mean error in a change of 0.70 eV, against a bar of 0.35 and 1.42 for predicting no change", "least_change_taken_as_resolved": "0.95 eV"}}}, "warnings": ["The 4f electrons of Lu are held in the core, as for a trivalent atom, by pslibrary's PAW files with an added f projector that was set by agreement with VASP.", "HfZrO₄ is a small ordered cell, which stands for a crystal whose mixed atoms are usually disordered. Its gap and band edges may differ from a random one's by a few tenths of an eV.", "Only those faces of Lu₂O₃ that have small cells were tried, so it may have one of lower energy.", "Nothing tests how far the two crystals would react in time, or whether this interface could be grown. Other faces, endings or oxygen contents can give very different values."], "caution": "Some of these results are doubtful; see the notes after them.", "substrate": {"formula": "HfZrO4", "space_group": "P-1", "face": "(001)", "cells_in_the_ending": 1, "outer_planes_before_relaxing": "O, ZrO at 0.8 Å, HfO at 1.6 Å, O₂ at 2.5 Å (the cut goes through a plane of O₂, and leaves it partly filled, with O)", "on_the_relaxed_bare_face": "each element's outermost atom lies at a depth of 0.0 Å for O, 0.9 Å for Zr and 1.2 Å for Hf", "hse06_gap_eV": 5.37, "r2scan_rvv10_gap_without_spin_orbit_coupling_eV": 4.29, "spin_orbit_coupling_included": true, "bare_ionisation_energy_eV": 8.3, "bare_electron_affinity_eV": 2.93}, "film": {"formula": "Lu2O3", "space_group": "Ia-3", "face": "(100)", "cells_in_the_ending": 1, "outer_planes_before_relaxing": "O₂, Lu₂ at 1.2 Å, Lu₂ at 1.6 Å, O₆ at 2.4 Å (the cut goes through a plane of O₈, and leaves it partly filled, with O₂)", "on_the_relaxed_bare_face": "each element's outermost atom lies at a depth of 0.0 Å for O and 1.1 Å for Lu", "note": "The lattice lengths are the unstrained crystal's, and the bare levels the strained film's.", "hse06_gap_eV": 5.72, "r2scan_rvv10_gap_without_spin_orbit_coupling_eV": 4.64, "spin_orbit_coupling_included": true, "bare_ionisation_energy_eV": 7.82, "bare_electron_affinity_eV": 2.1}, "fit": "1 cell of Lu₂O₃(100) on 4 of HfZrO₄(001), with [010] along [100], in 106.3 Å² and 352 atoms; the film is strained by +1.5% and +0.0% in the plane and −0.7% along its normal", "values": {"valence_offset_eV": 0.46, "conduction_offset_eV": 0.81, "work_of_separation_J_per_m2": 1.93, "shortest_distance_across_A": 2.07, "interface_dipole_eV": -0.01, "alignment": "staggered (type II), with the lower conduction edge in HfZrO₄ and the higher valence edge in Lu₂O₃"}, "standard_errors": {}, "definitions": {"valence_offset_eV": "The film's valence edge less the substrate's.", "conduction_offset_eV": "The film's conduction edge less the substrate's.", "work_of_separation_J_per_m2": "The energy to part the interface into two relaxed slabs, with the film still strained.", "shortest_distance_across_A": "The shortest distance between an atom of the substrate and one of the film.", "interface_dipole_eV": "How far joining raises the film's levels against the substrate's, from where a common vacuum level puts them."}, "search": ["the learned potential PET-MAD, with D3's dispersion, relaxed 48 placings of 4 pairs of endings, and has a work of separation of 1.96 J/m² for this one", "HfZrO₄ ends, before relaxing and in one cell of its face, in O, ZrO at 0.8 Å, HfO at 1.6 Å, O₂ at 2.5 Å (the cut goes through a plane of O₂, and leaves it partly filled, with O)", "Lu₂O₃ ends, before relaxing and in one cell of its face, in O₂, Lu₂ at 1.2 Å, Lu₂ at 1.6 Å, O₆ at 2.4 Å (the cut goes through a plane of O₈, and leaves it partly filled, with O₂)", "HfZrO₄'s indices are on its ordered cell's axes, and its (001) is the (001) face of its parent baddeleyite"], "other_endings": ["in the same DFT with HfZrO₄ ending in O, HfO at 0.8 Å, ZrO at 1.5 Å, O₂ at 2.5 Å (the cut goes through a plane of O₂, and leaves it partly filled, with O), which ranks 0.28 J/m² behind: valence offset +0.62 eV, conduction offset +0.97 eV, dipole +0.08 eV and work of separation 1.70 J/m², with a bare ionisation energy of 8.36 eV for HfZrO₄ and O–Hf nearest across (its joined cell's furthest atom, of O, moved 2.56 Å; less sure, for states deep in a bare slab's gap and a rearranged joined cell)", "in the same DFT with Lu₂O₃ ending in O, Lu₂ at 1.2 Å, Lu₂ at 1.6 Å, O₇ at 2.4 Å (the cut goes through a plane of O₈, and leaves it partly filled, with O), which ranks 0.29 J/m² behind: valence offset +1.40 eV, conduction offset +1.75 eV, dipole −1.03 eV and work of separation 1.71 J/m², with a bare ionisation energy of 5.86 eV for Lu₂O₃ and O–Zr nearest across (its joined cell's furthest atom, of O, moved 1.38 Å; less sure, for states deep in a bare slab's gap, a rearranged joined cell and the start of a reaction or of mixing)"], "bonding": "shortest distance across 2.07 Å (O–Zr, the film's atom first); contacts within 1.17 times their covalent radii and 0.7 Å of both atoms' shortest: O–Zr 1.9 per nm² at 2.07–2.20 Å, O–Hf 1.9 per nm² at 2.14–2.15 Å, Lu–O 6.6 per nm² at 2.18–2.63 Å", "structure": {"cell_A": [[10.236, 0.0, 0.0], [0.025, 10.387, 0.0], [0.0, 0.0, 57.6]], "symbols": "O O Zr Hf O O O O Hf Zr O O O O Zr Hf O O O O Hf Zr O O O O Zr Hf O O O O Hf Zr O O O O Zr Hf O O O O Hf Zr O O O O Zr Hf O O O O Hf Zr O O O O Zr Hf O O O O Hf Zr O O O O Zr Hf O O O O Hf Zr O O O O Zr Hf O O O O Hf Zr O O O O Zr Hf O O O O Hf Zr O O O O Zr Hf O O O O Hf Zr O O O O Zr Hf O O O O Hf Zr O O O O Zr Hf O O O O Hf Zr O O O O Zr Hf O O O O Hf Zr O O O O Zr Hf O O O O Hf Zr O O O O Zr Hf O O O O Hf Zr O O O O Zr Hf O O O O Hf Zr O O O O Lu Lu Lu Lu O O O O O O O O O O Lu Lu Lu Lu Lu Lu Lu Lu O O O O O O O O O O O O Lu Lu Lu Lu Lu Lu Lu Lu O O O O O O O O O O O O Lu Lu Lu Lu Lu Lu Lu Lu O O O O O O O O O O O O Lu Lu Lu Lu Lu Lu Lu Lu O O O O O O O O O O O O Lu Lu Lu Lu Lu Lu Lu Lu O O O O O O O O O O O O Lu Lu Lu Lu Lu Lu Lu Lu O O O O O O O O O O O O Lu Lu Lu Lu Lu Lu Lu Lu O O O O O O O O O O Lu Lu Lu Lu O O", "substrate_atoms": 192, "positions_from_the_learned_potential_A": [[2.81, 3.72, 7.04], [5.11, 1.07, 7.38], [1.57, 5.01, 7.93], [3.94, 2.48, 8.22], [0.36, 3.68, 8.7], [2.36, 1.36, 9.1], [2.75, 4.0, 9.61], [4.69, 1.72, 10.14], [1.27, 2.86, 10.52], [3.51, 0.26, 10.9], [0.07, 4.31, 11.26], [1.92, 1.36, 11.86], [2.39, 3.86, 12.17], [4.22, 0.89, 12.86], [0.84, 5.0, 13.13], [3.05, 2.41, 13.56], [4.78, 3.48, 13.84], [1.48, 1.3, 14.54], [1.98, 3.94, 14.76], [3.81, 1.76, 15.46], [0.41, 2.83, 15.74], [2.62, 0.24, 16.16], [4.36, 4.34, 16.44], [1.04, 1.37, 17.15], [1.56, 3.86, 17.37], [3.35, 0.88, 18.08], [5.09, 4.99, 18.35], [2.19, 2.4, 18.78], [3.91, 3.47, 19.06], [0.62, 1.28, 19.76], [1.12, 3.93, 19.98], [2.94, 1.75, 20.68], [4.67, 2.82, 20.96], [1.76, 0.23, 21.39], [3.5, 4.33, 21.66], [0.2, 1.35, 22.35], [0.69, 3.88, 22.58], [2.6, 0.96, 23.11], [4.18, 4.93, 23.63], [1.34, 2.36, 23.89], [3.05, 3.44, 24.35], [5.07, 1.2, 24.91], [0.34, 3.88, 25.2], [2.36, 1.32, 25.44], [3.66, 2.57, 26.31], [1.2, 0.28, 26.63], [2.76, 4.25, 26.93], [5.02, 1.2, 27.45], [2.82, 8.91, 7.04], [5.12, 6.27, 7.38], [1.58, 10.2, 7.93], [3.95, 7.67, 8.22], [0.37, 8.87, 8.7], [2.37, 6.55, 9.1], [2.76, 9.19, 9.61], [4.7, 6.92, 10.14], [1.28, 8.05, 10.52], [3.52, 5.45, 10.9], [0.08, 9.5, 11.26], [1.93, 6.55, 11.86], [2.41, 9.05, 12.17], [4.23, 6.09, 12.86], [0.85, 10.19, 13.13], [3.06, 7.6, 13.56], [4.79, 8.67, 13.84], [1.5, 6.49, 14.54], [1.99, 9.14, 14.76], [3.82, 6.95, 15.46], [0.43, 8.02, 15.74], [2.64, 5.43, 16.16], [4.38, 9.54, 16.44], [1.06, 6.56, 17.15], [1.57, 9.05, 17.37], [3.37, 6.08, 18.08], [5.11, 10.18, 18.35], [2.2, 7.59, 18.78], [3.93, 8.66, 19.06], [0.63, 6.48, 19.76], [1.13, 9.13, 19.98], [2.96, 6.94, 20.68], [4.68, 8.01, 20.96], [1.77, 5.42, 21.39], [3.51, 9.53, 21.66], [0.23, 6.57, 22.38], [0.68, 9.07, 22.74], [2.53, 6.11, 23.33], [4.22, 10.2, 23.6], [1.34, 7.58, 24.08], [3.0, 8.77, 24.46], [4.94, 6.4, 24.95], [0.24, 9.06, 25.58], [2.19, 6.85, 25.97], [3.79, 7.95, 26.31], [1.03, 5.26, 26.59], [2.84, 9.37, 27.36], [5.1, 6.88, 27.57], [7.93, 3.72, 7.04], [10.22, 1.07, 7.38], [6.69, 5.01, 7.93], [9.06, 2.48, 8.22], [5.48, 3.68, 8.7], [7.48, 1.36, 9.1], [7.87, 4.0, 9.61], [9.81, 1.72, 10.14], [6.38, 2.86, 10.52], [8.62, 0.26, 10.9], [5.19, 4.31, 11.26], [7.04, 1.36, 11.86], [7.51, 3.86, 12.17], [9.33, 0.89, 12.86], [5.96, 5.0, 13.13], [8.17, 2.41, 13.56], [9.89, 3.48, 13.84], [6.6, 1.3, 14.54], [7.1, 3.94, 14.76], [8.92, 1.76, 15.46], [5.53, 2.83, 15.74], [7.74, 0.24, 16.16], [9.48, 4.34, 16.44], [6.16, 1.37, 17.15], [6.67, 3.86, 17.37], [8.47, 0.88, 18.08], [10.21, 4.99, 18.35], [7.3, 2.4, 18.78], [9.03, 3.47, 19.06], [5.74, 1.28, 19.76], [6.23, 3.93, 19.98], [8.06, 1.75, 20.68], [9.79, 2.82, 20.96], [6.88, 0.23, 21.39], [8.62, 4.33, 21.66], [5.35, 1.38, 22.36], [5.82, 3.88, 22.69], [7.68, 0.96, 23.27], [9.35, 4.99, 23.59], [6.49, 2.41, 24.04], [8.15, 3.6, 24.47], [10.11, 1.29, 24.92], [5.34, 3.8, 25.45], [7.49, 1.57, 25.88], [9.08, 2.8, 26.32], [6.33, 0.11, 26.46], [7.63, 4.22, 27.21], [9.99, 1.32, 27.46], [7.94, 8.91, 7.04], [10.24, 6.27, 7.38], [6.7, 10.2, 7.93], [9.07, 7.67, 8.22], [5.49, 8.87, 8.7], [7.49, 6.55, 9.1], [7.88, 9.19, 9.61], [9.82, 6.92, 10.14], [6.4, 8.05, 10.52], [8.64, 5.45, 10.9], [5.2, 9.5, 11.26], [7.05, 6.55, 11.86], [7.52, 9.05, 12.17], [9.35, 6.09, 12.86], [5.97, 10.19, 13.13], [8.18, 7.6, 13.56], [9.91, 8.67, 13.84], [6.61, 6.49, 14.54], [7.11, 9.14, 14.76], [8.94, 6.95, 15.46], [5.55, 8.02, 15.74], [7.75, 5.43, 16.16], [9.49, 9.54, 16.44], [6.18, 6.56, 17.15], [6.69, 9.05, 17.37], [8.48, 6.08, 18.08], [10.22, 10.18, 18.35], [7.32, 7.59, 18.78], [9.04, 8.66, 19.06], [5.75, 6.48, 19.76], [6.25, 9.13, 19.98], [8.07, 6.94, 20.68], [9.8, 8.01, 20.96], [6.89, 5.42, 21.39], [8.63, 9.53, 21.66], [5.34, 6.56, 22.38], [5.82, 9.07, 22.67], [7.7, 6.17, 23.24], [9.33, 10.19, 23.66], [6.45, 7.56, 24.01], [8.08, 8.81, 24.52], [10.07, 6.44, 24.98], [5.38, 9.02, 25.37], [7.37, 6.67, 25.8], [8.91, 7.87, 26.35], [6.09, 5.37, 26.53], [7.53, 9.04, 27.39], [9.85, 6.59, 27.61], [2.34, 6.68, 50.56], [10.04, 9.05, 50.56], [8.77, 9.94, 49.33], [3.63, 5.8, 49.33], [6.18, 2.68, 48.94], [1.07, 7.87, 49.44], [4.44, 3.93, 48.57], [9.89, 6.5, 48.3], [2.5, 9.23, 48.29], [7.92, 1.43, 48.57], [5.1, 6.83, 48.27], [7.29, 8.91, 48.28], [9.95, 9.34, 47.72], [7.24, 3.97, 47.77], [2.44, 6.39, 47.72], [5.13, 1.38, 47.77], [3.71, 7.99, 47.05], [8.67, 7.75, 47.05], [8.62, 2.62, 46.85], [3.74, 2.72, 46.86], [6.54, 10.36, 46.94], [0.77, 5.52, 46.85], [5.84, 5.38, 46.94], [1.38, 10.22, 46.85], [7.4, 6.35, 45.89], [10.07, 1.24, 45.93], [4.99, 9.38, 45.89], [2.29, 4.1, 45.93], [7.29, 1.63, 45.58], [5.07, 3.71, 45.58], [2.21, 8.84, 45.51], [10.17, 6.89, 45.51], [2.62, 1.3, 45.63], [7.75, 9.19, 45.43], [4.64, 6.54, 45.43], [9.75, 4.04, 45.63], [1.06, 2.67, 44.74], [6.19, 7.87, 44.68], [8.74, 5.61, 44.36], [3.62, 4.96, 44.36], [3.65, 10.12, 44.36], [8.74, 0.38, 44.36], [1.07, 7.86, 43.97], [6.18, 2.67, 44.0], [9.76, 9.22, 43.23], [4.61, 1.32, 43.23], [7.75, 4.02, 43.23], [2.63, 6.51, 43.23], [5.09, 8.87, 43.11], [7.29, 6.86, 43.11], [10.2, 1.64, 43.1], [2.16, 3.7, 43.11], [4.96, 4.13, 42.77], [2.32, 9.33, 42.77], [7.4, 1.21, 42.77], [10.07, 6.39, 42.77], [8.74, 2.67, 41.79], [3.62, 2.67, 41.78], [3.63, 7.86, 41.79], [8.75, 7.86, 41.79], [1.4, 5.28, 41.78], [5.84, 0.06, 41.79], [0.72, 0.06, 41.78], [6.52, 5.28, 41.79], [2.29, 1.21, 40.81], [4.95, 6.4, 40.8], [10.08, 4.14, 40.81], [7.44, 9.33, 40.8], [2.17, 6.86, 40.46], [10.21, 8.87, 40.46], [7.28, 3.7, 40.47], [5.08, 1.64, 40.47], [7.75, 6.51, 40.34], [2.63, 4.02, 40.34], [9.73, 1.32, 40.34], [4.64, 9.22, 40.34], [6.19, 7.86, 39.58], [1.06, 2.67, 39.59], [3.61, 0.41, 39.25], [8.76, 10.12, 39.24], [8.75, 4.93, 39.25], [3.63, 5.61, 39.24], [6.18, 2.67, 38.91], [1.08, 7.87, 38.89], [4.63, 4.02, 38.14], [9.74, 6.51, 38.15], [2.64, 9.22, 38.15], [7.73, 1.32, 38.14], [10.2, 3.68, 38.03], [2.16, 1.66, 38.03], [5.1, 6.83, 38.02], [7.29, 8.9, 38.02], [10.09, 9.33, 37.68], [7.43, 4.14, 37.68], [2.3, 6.4, 37.68], [4.94, 1.2, 37.68], [3.63, 7.87, 36.7], [8.75, 7.87, 36.7], [8.74, 2.67, 36.7], [3.62, 2.67, 36.7], [6.51, 0.09, 36.7], [0.74, 5.26, 36.7], [5.85, 5.26, 36.7], [1.39, 0.08, 36.7], [7.42, 6.4, 35.72], [10.05, 1.2, 35.72], [4.97, 9.33, 35.72], [2.31, 4.14, 35.72], [7.28, 1.67, 35.38], [5.08, 3.68, 35.38], [2.17, 8.9, 35.38], [10.22, 6.83, 35.38], [2.62, 1.32, 35.26], [7.76, 9.22, 35.26], [4.62, 6.51, 35.26], [9.75, 4.02, 35.26], [1.06, 2.67, 34.52], [6.2, 7.86, 34.5], [8.75, 5.58, 34.12], [3.64, 4.92, 34.11], [3.64, 10.15, 34.13], [8.72, 0.43, 34.12], [1.09, 7.86, 33.73], [6.18, 2.68, 33.79], [9.78, 9.23, 32.88], [4.61, 1.34, 33.08], [7.75, 4.01, 33.03], [2.63, 6.49, 32.84], [5.11, 8.9, 32.94], [7.29, 6.84, 32.93], [10.17, 1.72, 32.99], [2.18, 3.64, 32.97], [4.96, 4.17, 32.58], [2.33, 9.31, 32.55], [7.4, 1.2, 32.6], [10.08, 6.4, 32.54], [8.63, 2.63, 31.42], [3.7, 2.73, 31.45], [3.83, 7.9, 31.63], [8.59, 7.84, 31.63], [1.37, 5.03, 31.62], [5.88, 0.12, 31.55], [0.76, 0.31, 31.69], [6.51, 5.23, 31.5], [2.33, 1.21, 30.58], [5.13, 6.59, 30.66], [10.03, 4.11, 30.54], [7.31, 9.19, 30.69], [7.35, 3.81, 30.19], [5.06, 1.59, 30.3], [7.85, 6.58, 30.03], [2.5, 4.0, 30.19], [9.84, 1.3, 30.27], [4.59, 9.18, 30.06], [6.22, 7.9, 29.35], [1.03, 2.6, 29.27], [3.74, 0.49, 29.07], [8.72, 4.94, 29.02], [10.22, 3.9, 27.76], [2.42, 1.69, 27.85]], "relaxed_positions_A": [[2.81, 3.72, 7.04], [5.11, 1.07, 7.38], [1.57, 5.01, 7.93], [3.94, 2.48, 8.22], [0.36, 3.68, 8.7], [2.36, 1.36, 9.1], [2.75, 4.0, 9.61], [4.69, 1.72, 10.14], [1.27, 2.86, 10.52], [3.51, 0.26, 10.9], [0.07, 4.31, 11.26], [1.92, 1.36, 11.86], [2.39, 3.86, 12.17], [4.22, 0.89, 12.86], [0.84, 5.0, 13.13], [3.05, 2.41, 13.56], [4.78, 3.48, 13.84], [1.48, 1.3, 14.54], [1.98, 3.94, 14.76], [3.81, 1.76, 15.46], [0.41, 2.83, 15.74], [2.62, 0.24, 16.16], [4.36, 4.34, 16.44], [1.04, 1.37, 17.15], [1.56, 3.86, 17.37], [3.35, 0.88, 18.08], [5.09, 4.99, 18.35], [2.19, 2.4, 18.78], [3.91, 3.47, 19.06], [0.62, 1.28, 19.76], [1.12, 3.93, 19.98], [2.94, 1.75, 20.68], [4.67, 2.82, 20.96], [1.76, 0.23, 21.39], [3.5, 4.33, 21.66], [0.19, 1.35, 22.34], [0.69, 3.87, 22.57], [2.6, 0.97, 23.09], [4.19, 4.93, 23.64], [1.35, 2.36, 23.89], [3.07, 3.42, 24.32], [5.08, 1.2, 24.9], [0.35, 3.87, 25.19], [2.38, 1.3, 25.42], [3.67, 2.55, 26.31], [1.2, 0.3, 26.62], [2.79, 4.27, 26.88], [5.0, 1.17, 27.44], [2.82, 8.91, 7.04], [5.12, 6.27, 7.38], [1.58, 10.2, 7.93], [3.95, 7.67, 8.22], [0.37, 8.87, 8.7], [2.37, 6.55, 9.1], [2.76, 9.19, 9.61], [4.7, 6.92, 10.14], [1.28, 8.05, 10.52], [3.52, 5.45, 10.9], [0.08, 9.5, 11.26], [1.93, 6.55, 11.86], [2.41, 9.05, 12.17], [4.23, 6.09, 12.86], [0.85, 10.19, 13.13], [3.06, 7.6, 13.56], [4.79, 8.67, 13.84], [1.5, 6.49, 14.54], [1.99, 9.14, 14.76], [3.82, 6.95, 15.46], [0.43, 8.02, 15.74], [2.64, 5.43, 16.16], [4.38, 9.54, 16.44], [1.06, 6.56, 17.15], [1.57, 9.05, 17.37], [3.37, 6.08, 18.08], [5.11, 10.18, 18.35], [2.2, 7.59, 18.78], [3.93, 8.66, 19.06], [0.63, 6.48, 19.76], [1.13, 9.13, 19.98], [2.96, 6.94, 20.68], [4.68, 8.01, 20.96], [1.77, 5.42, 21.39], [3.51, 9.53, 21.66], [0.23, 6.57, 22.37], [0.68, 9.07, 22.73], [2.52, 6.1, 23.33], [4.23, 10.2, 23.6], [1.35, 7.58, 24.09], [3.01, 8.77, 24.45], [4.94, 6.4, 24.95], [0.24, 9.06, 25.56], [2.19, 6.87, 25.97], [3.79, 7.97, 26.31], [1.04, 5.26, 26.59], [2.82, 9.38, 27.36], [5.11, 6.92, 27.56], [7.93, 3.72, 7.04], [10.22, 1.07, 7.38], [6.69, 5.01, 7.93], [9.06, 2.48, 8.22], [5.48, 3.68, 8.7], [7.48, 1.36, 9.1], [7.87, 4.0, 9.61], [9.81, 1.72, 10.14], [6.38, 2.86, 10.52], [8.62, 0.26, 10.9], [5.19, 4.31, 11.26], [7.04, 1.36, 11.86], [7.51, 3.86, 12.17], [9.33, 0.89, 12.86], [5.96, 5.0, 13.13], [8.17, 2.41, 13.56], [9.89, 3.48, 13.84], [6.6, 1.3, 14.54], [7.1, 3.94, 14.76], [8.92, 1.76, 15.46], [5.53, 2.83, 15.74], [7.74, 0.24, 16.16], [9.48, 4.34, 16.44], [6.16, 1.37, 17.15], [6.67, 3.86, 17.37], [8.47, 0.88, 18.08], [10.21, 4.99, 18.35], [7.3, 2.4, 18.78], [9.03, 3.47, 19.06], [5.74, 1.28, 19.76], [6.23, 3.93, 19.98], [8.06, 1.75, 20.68], [9.79, 2.82, 20.96], [6.88, 0.23, 21.39], [8.62, 4.33, 21.66], [5.35, 1.38, 22.35], [5.82, 3.88, 22.68], [7.68, 0.95, 23.27], [9.36, 5.0, 23.59], [6.5, 2.42, 24.04], [8.16, 3.59, 24.45], [10.12, 1.28, 24.91], [5.36, 3.8, 25.44], [7.49, 1.58, 25.89], [9.08, 2.81, 26.32], [6.34, 0.11, 26.47], [7.64, 4.25, 27.19], [9.98, 1.33, 27.45], [7.94, 8.91, 7.04], [10.24, 6.27, 7.38], [6.7, 10.2, 7.93], [9.07, 7.67, 8.22], [5.49, 8.87, 8.7], [7.49, 6.55, 9.1], [7.88, 9.19, 9.61], [9.82, 6.92, 10.14], [6.4, 8.05, 10.52], [8.64, 5.45, 10.9], [5.2, 9.5, 11.26], [7.05, 6.55, 11.86], [7.52, 9.05, 12.17], [9.35, 6.09, 12.86], [5.97, 10.19, 13.13], [8.18, 7.6, 13.56], [9.91, 8.67, 13.84], [6.61, 6.49, 14.54], [7.11, 9.14, 14.76], [8.94, 6.95, 15.46], [5.55, 8.02, 15.74], [7.75, 5.43, 16.16], [9.49, 9.54, 16.44], [6.18, 6.56, 17.15], [6.69, 9.05, 17.37], [8.48, 6.08, 18.08], [10.22, 10.18, 18.35], [7.32, 7.59, 18.78], [9.04, 8.66, 19.06], [5.75, 6.48, 19.76], [6.25, 9.13, 19.98], [8.07, 6.94, 20.68], [9.8, 8.01, 20.96], [6.89, 5.42, 21.39], [8.63, 9.53, 21.66], [5.33, 6.57, 22.37], [5.82, 9.07, 22.66], [7.7, 6.17, 23.24], [9.34, 10.19, 23.66], [6.45, 7.56, 24.01], [8.08, 8.8, 24.51], [10.07, 6.43, 24.98], [5.38, 9.02, 25.35], [7.37, 6.67, 25.79], [8.91, 7.86, 26.35], [6.08, 5.38, 26.55], [7.52, 9.02, 27.37], [9.86, 6.6, 27.61], [2.33, 6.69, 50.46], [10.03, 9.07, 50.46], [8.75, 9.95, 49.23], [3.61, 5.82, 49.23], [6.17, 2.69, 48.84], [1.06, 7.88, 49.34], [4.43, 3.94, 48.47], [9.87, 6.52, 48.2], [2.49, 9.25, 48.19], [7.91, 1.44, 48.47], [5.08, 6.85, 48.17], [7.28, 8.92, 48.18], [9.94, 9.36, 47.62], [7.22, 3.98, 47.67], [2.42, 6.4, 47.62], [5.12, 1.4, 47.67], [3.7, 8.0, 46.95], [8.66, 7.76, 46.95], [8.61, 2.64, 46.75], [3.73, 2.74, 46.76], [6.53, 10.37, 46.84], [0.75, 5.53, 46.75], [5.83, 5.39, 46.84], [1.37, 10.24, 46.75], [7.39, 6.37, 45.79], [10.06, 1.25, 45.83], [4.98, 9.39, 45.79], [2.28, 4.12, 45.83], [7.28, 1.64, 45.48], [5.05, 3.73, 45.48], [2.2, 8.85, 45.41], [10.16, 6.91, 45.41], [2.61, 1.32, 45.53], [7.74, 9.2, 45.33], [4.62, 6.56, 45.33], [9.74, 4.06, 45.53], [1.05, 2.69, 44.64], [6.18, 7.88, 44.58], [8.72, 5.62, 44.26], [3.61, 4.97, 44.26], [3.63, 10.14, 44.26], [8.73, 0.4, 44.26], [1.06, 7.88, 43.87], [6.17, 2.68, 43.9], [9.75, 9.23, 43.13], [4.6, 1.33, 43.13], [7.74, 4.04, 43.13], [2.62, 6.53, 43.13], [5.08, 8.89, 43.01], [7.28, 6.87, 43.01], [10.19, 1.65, 43.0], [2.15, 3.72, 43.01], [4.95, 4.15, 42.67], [2.31, 9.35, 42.67], [7.39, 1.22, 42.67], [10.05, 6.41, 42.67], [8.73, 2.68, 41.69], [3.61, 2.69, 41.68], [3.62, 7.88, 41.69], [8.74, 7.88, 41.69], [1.39, 5.29, 41.68], [5.83, 0.08, 41.69], [0.71, 0.08, 41.68], [6.51, 5.29, 41.69], [2.27, 1.22, 40.71], [4.94, 6.41, 40.7], [10.06, 4.15, 40.71], [7.43, 9.34, 40.7], [2.16, 6.87, 40.36], [10.2, 8.89, 40.36], [7.26, 3.71, 40.37], [5.07, 1.65, 40.37], [7.73, 6.53, 40.24], [2.62, 4.04, 40.24], [9.72, 1.33, 40.24], [4.63, 9.23, 40.24], [6.18, 7.88, 39.48], [1.05, 2.68, 39.49], [3.6, 0.43, 39.15], [8.75, 10.13, 39.14], [8.74, 4.94, 39.15], [3.61, 5.62, 39.14], [6.17, 2.68, 38.81], [1.06, 7.88, 38.79], [4.61, 4.04, 38.04], [9.73, 6.53, 38.05], [2.63, 9.23, 38.05], [7.72, 1.33, 38.04], [10.19, 3.69, 37.93], [2.15, 1.67, 37.93], [5.08, 6.85, 37.92], [7.28, 8.91, 37.92], [10.08, 9.34, 37.58], [7.41, 4.15, 37.58], [2.29, 6.41, 37.58], [4.92, 1.21, 37.58], [3.62, 7.88, 36.6], [8.74, 7.88, 36.6], [8.73, 2.68, 36.6], [3.61, 2.68, 36.6], [6.5, 0.1, 36.6], [0.72, 5.27, 36.6], [5.84, 5.27, 36.6], [1.38, 0.1, 36.6], [7.41, 6.41, 35.62], [10.04, 1.21, 35.62], [4.96, 9.34, 35.62], [2.3, 4.15, 35.62], [7.27, 1.68, 35.28], [5.07, 3.69, 35.28], [2.16, 8.91, 35.28], [10.2, 6.84, 35.28], [2.6, 1.33, 35.16], [7.75, 9.23, 35.16], [4.61, 6.53, 35.16], [9.73, 4.04, 35.16], [1.05, 2.69, 34.46], [6.18, 7.87, 34.43], [8.74, 5.6, 34.05], [3.63, 4.92, 34.04], [3.63, 10.15, 34.06], [8.7, 0.45, 34.05], [1.07, 7.87, 33.65], [6.17, 2.69, 33.71], [9.77, 9.25, 32.8], [4.61, 1.34, 33.0], [7.73, 4.03, 32.97], [2.61, 6.49, 32.76], [5.09, 8.91, 32.88], [7.29, 6.84, 32.87], [10.15, 1.73, 32.93], [2.17, 3.65, 32.91], [4.95, 4.16, 32.51], [2.31, 9.31, 32.48], [7.39, 1.22, 32.53], [10.07, 6.42, 32.46], [8.64, 2.65, 31.4], [3.68, 2.72, 31.42], [3.82, 7.92, 31.59], [8.57, 7.84, 31.59], [1.37, 5.03, 31.58], [5.86, 0.13, 31.51], [0.73, 0.32, 31.64], [6.5, 5.24, 31.47], [2.3, 1.22, 30.54], [5.14, 6.62, 30.65], [10.03, 4.1, 30.51], [7.27, 9.17, 30.67], [7.36, 3.84, 30.17], [5.02, 1.58, 30.26], [7.84, 6.59, 29.98], [2.49, 3.99, 30.16], [9.82, 1.32, 30.25], [4.57, 9.19, 30.01], [6.21, 7.9, 29.35], [1.02, 2.61, 29.28], [3.71, 0.49, 29.07], [8.73, 4.94, 29.02], [10.23, 3.91, 27.75], [2.4, 1.7, 27.82]], "largest_force_eV_per_A": 0.011}, "notes_on_the_results": {"known_limit": "Where our DFT code holds a lanthanide's 4f shell in the core, it uses pslibrary's PAW files with an added f projector. That projector was set by agreement with VASP, so a repeat in VASP isn't wholly independent. ", "warnings": ["HfZrO₄'s bare levels, and so the dipole, are those of its partly filled plane, and may be far from a real surface's. So may the line-up, where the crystals hardly bond.", "Alone, the slab of Lu₂O₃ has states deep in its gap, as a face that isn't fully reconstructed does. Its bare levels, the dipole and the work may therefore be far from a real surface's, and so may the line-up where the crystals hardly bond."]}, "run_times": ["structure search with the learned potential PET-MAD and D3 (352 atoms): 1,540 s on 16 vCPUs (AMD EPYC).", "r²SCAN+rVV10 potentials and edges of a bulk crystal in our DFT code (12 atoms): 6 s on 16 vCPUs (AMD EPYC).", "HSE06 band edges of a bulk crystal in our DFT code (12 atoms): 9 s on 16 vCPUs (AMD EPYC).", "r²SCAN+rVV10 potentials and edges of a bulk crystal in our DFT code (40 atoms): 13 s on 16 vCPUs (AMD EPYC).", "HSE06 band edges of a bulk crystal in our DFT code (40 atoms): 102 s on 60 vCPUs (AMD EPYC).", "r²SCAN+rVV10 relaxation of a slab in our DFT code, 7 runs (352 atoms): 2,430 to 6,946 s each on 60 vCPUs (AMD EPYC, Intel Xeon).", "r²SCAN+rVV10 single point of a slab in our DFT code, 3 runs (352 atoms): 973 to 1,388 s each on 60 vCPUs (Intel Xeon).", "r²SCAN+rVV10 relaxation of a slab in our DFT code, 2 runs (192 atoms): 281 to 320 s each on 16 vCPUs (Intel Xeon).", "r²SCAN+rVV10 single point of a slab in our DFT code, 2 runs (192 atoms): 135 to 259 s each on 16 vCPUs (Intel Xeon).", "r²SCAN+rVV10 relaxation of a slab in our DFT code, 2 runs (160 atoms): 1,182 to 2,228 s each on 16 vCPUs (Intel Xeon).", "r²SCAN+rVV10 single point of a slab in our DFT code, 2 runs (160 atoms): 355 to 428 s each on 16 vCPUs (Intel Xeon)."]}